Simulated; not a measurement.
{"formula": "LaCuGa", "space_group": "C2/m", "property": "plasma frequency and Fermi velocity", "method": {"name": "r²SCAN", "program": "The DFT code and BoltzTraP2 26.3.1", "known_error": "In our tests on 28 metals, its plasma frequencies missed the measured ones by 13% in the median and were mostly too high, most of all in the magnets Fe and FeSn, at 1.7 and 2.6 times the measured."}, "notes": ["BoltzTraP2 interpolated the bands from 1132 irreducible k-points. The sums over the Fermi surface are at 300 K, without spin–orbit coupling. The plasma frequency is Drude's, unscreened. All electrons are taken to have one mean free path λ, which isn't calculated. Correlations that make electrons heavier are left out."], "structure": {"cell": {"a": 10.393, "b": 4.491, "c": 7.57, "beta": 132.98}, "sites": [["La", "4i", 0.0339, 0, 0.296], ["Cu", "4i", 0.3275, 0, 0.2766], ["Ga", "4i", 0.3375, 0, 0.8898]], "relaxed_in": "r²SCAN", "starting_structure": "a guess, made by putting other elements into another crystal's structure, and relaxing or resizing it with learned potentials"}, "values": {"plasma_frequency_eV": 3.33, "rms_fermi_velocity_1e5_m_per_s": 3.88, "resistivity_times_mean_free_path_1e-16_ohm_m2": 19.0, "lowest_plasma_frequency_eV": 2.88, "highest_plasma_frequency_eV": 3.6, "resistivity_times_mean_free_path_along_best_axis_1e-16_ohm_m2": 16.0, "resistivity_times_mean_free_path_along_worst_axis_1e-16_ohm_m2": 24.2}, "ground_state": {"method": "r²SCAN", "program": "dft", "energy_above_hull_meV_per_atom": 29, "magnetic_order": "none"}, "notes_on_the_results": {"notes": ["The plasma frequency is 3.60 eV at 13° from a, 3.47 along b and 2.88 at 13° from the normal to the ab plane, with a root mean square of 3.33. On their own k-mesh, these sums have 0.61 states per eV and atom at the Fermi level.", "The resistivity times λ is 16.0 × 10⁻¹⁶ Ω m² at 4° from a, 18.5 along b and 24.2 at 4° from the normal to the ab plane, with a harmonic mean of 19.0."]}, "run_times": {"this_property": ["r²SCAN single point with band energies (6 atoms, 360 k-points, bands at 163 k-points): 21 s on 4 vCPUs (AMD EPYC).", "r²SCAN single point with band energies, 4 runs (6 atoms, 360 k-points): from 11 s (bands at 440 k-points) to 18 s (bands at 1,132 k-points) on 16 vCPUs (AMD EPYC), summing to 59 s.", "BoltzTraP2, band interpolation and Boltzmann transport, 3 runs (6 atoms, 4 bands): from 5 s (163 irreducible k-points) to 11 s (1,132 irreducible k-points) on 4 vCPUs (AMD EPYC), summing to 21 s.", "Together these used 19 vCPU-minutes."]}}